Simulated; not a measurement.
{"property": "local vibrational modes of a defect", "host": "wurtzite GaN", "formula": "GaN", "defect": "a vacancy of Ga paired with an interstitial H", "symbol": "v_Ga–H_i", "charge": "-1", "space_group_of_the_host": "P6_3mc", "series": ["Local modes of an interstitial H paired with another defect, in wurtzite GaN", "Local modes of v_Ga–H_i in wurtzite GaN, by charge", "Local modes of v_Ga–H_i(-1) across hosts"], "method": "Every value is calculated by DFT, and not measured, in the plane-wave PAW program VASP 6.6.1, and is in the meta-GGA r²SCAN unless it's under another method's name. The cell has 72 sites, on the lattice of r²SCAN in our DFT code, with one mean-value k-point, a cutoff of 500 eV and the PAW files Ga_d_GW, H_GW and N_GW_new. Its charge has a uniform background, and its forces no correction for that. Each run began with a rough one in PBEsol, from neutral atoms, whose mismatch in charge can set off a BRMIX warning there. The form and spin that it starts from were the lowest at this charge in HSE06, in a search of many sites, shapes and spins in our DFT code, on an earlier build, in which this charge is stable for some Fermi levels. That leaves out states whose carrier spreads into the host's bands. Such a search misses a lower form in about 4% of cases. r²SCAN relaxed that start, and moved the light atom (H#1) by ±0.02 Å along three axes. The other force constants began as the perfect supercell's in r²SCAN, with guessed springs for new bonds. Those that a local mode needs were then calculated, by further moves along it, until at least 95% of it lay along calculated moves. That analysis is by our own code. To compare methods, the screened hybrid HSE06 and the GGAs PBEsol and RPBE were each set to relax the defect in that cell, and to move it there along the highest of those modes, up to three (only the highest of a degenerate set), allowing for a small change in their shape. All keep that one lattice. Each method's own would change its values. A stretch's anharmonic levels solve Schrödinger's equation on r²SCAN's curve along that mode alone. That leaves out its coupling to bends, rotation and the neighbours' own motion, which matters most for H between two atoms or in a strong hydrogen bond. There is no dispersion term, spin–orbit coupling, temperature or zero-point expansion of the lattice.", "lab_check": "For modes of H, r²SCAN passed a check against 43 measured lines, mostly stretches, in Si, Ge, III–V and II–VI compounds and oxides. Taking the anharmonic fundamental where one is given, it was 3.3% off on average and 12% at worst, and its changes between defects in one host were 15% off, with the right sign in all 61 that were over 3%. Ten of those stretches have only a harmonic value, which was 5% too high on average. With the same anharmonic shifts, HSE06 was about 4% off (mostly too high), PBEsol 6% (mostly too low) and RPBE 3%. Over both H and heavier atoms, 45 isotope shifts were 4.6% off. Most of the measured lines were read in abstracts, reviews and tables, and no mode in a gap of the host's bands was among them.", "known_error": "In 95 defects in oxides, nitrides and other crystals with wide gaps, a cell of about twice this size changed local modes by 0.5% on average and 2.6% at most, but for one that relaxed otherwise. A 2×2×2 k-mesh changed those of about 120 defects by 0.2% on average and 3% at most. Harder PAW files at 950 eV changed 115 defects' modes by 0.5% on average and 7% at most. Moving every atom changed three defects' by at most 0.2%. A mode near a band's edge can count as local in one cell and not in another, and one can be missed if it's weakly localised, above all in a gap, or if it lies mostly on a displaced neighbour. Under 1,000 cm⁻¹ HSE06's values, which come from its forces, are now and then rough. ", "definitions": "A local mode here lies outside the perfect crystal's phonon bands (over 1% above their top, or in a gap and 2.5% clear of them), and has at least 30% of its kinetic energy on the light atoms and their neighbours. The defect's other atoms may have modes of their own, which are given apart, and only where they were calculated and lie over 2% above the bands. The point group is that of the atoms within about 3 Å of the defect, to 0.05 Å. Modes that it makes degenerate are given as one, at their mean, since the cell's shape and its k-points can split them, and can lower the point group too. Wavenumbers are harmonic unless they're called anharmonic, and are for each element's commonest isotope. Whether a mode shows in infrared absorption or Raman scattering isn't calculated. A light atom's force constants and own wavenumbers are with every other atom held, along its three principal axes, and aren't lines of a spectrum. Its quartiles are those of the wavenumbers among which its kinetic energy along that axis is shared once all atoms move. Inside the host's bands these are rough, since they rest mostly on the perfect crystal's force constants, and are no sharp lines. A small v is a vacancy.", "notes": ["PBEsol has no values, as its electrons didn't keep one state with a gap.", "RPBE has no values, as its electrons didn't keep one state with a gap."], "structure_in_r²SCAN": {"shape": "One H lies between the sites, with 1 N at 1.03 Å. A 4-fold site of Ga is empty, 0.98 Å from the H.", "point_group": "C1, but within 0.15 Å of Cs", "atoms_Å": {"H#1": "0.000 0.000 0.000", "N#2": "0.815 -0.516 -0.362", "N#3": "-0.824 0.402 2.332", "N#4": "-2.594 -0.589 -0.412"}, "largest_force_left_eV/Å": 0.009}, "electrons_in_r²SCAN": {"net_spin_μB": 1, "moments_in_the_atoms'_spheres_μB": {"N#3": 0.05, "N#4": 0.53}, "least_gap_within_one_spin_at_the_k_point_eV": 0.37, "energies_of_other_net_spins_above_it_unrelaxed_eV": {"3 μB": 3.02}}, "top_of_the_host's_phonon_bands_in_r²SCAN": "742 cm⁻¹, from the force constants of a perfect cell of 156 sites. Those lack the long-range field of the longest longitudinal optical waves, which may lie higher, or in a gap. Without that field a gap among the optical bands can also close, and a mode in it then isn't listed.", "local_modes": [{"r²SCAN_wavenumber_cm⁻¹": 3278, "degeneracy": 1, "lies": "342% above the host's phonon bands", "motion": "It mainly stretches N#2–H#1.", "shares_of_its_kinetic_energy": {"H#1": 0.93, "N#2": 0.07}, "moves_for_a_longest_of_1": {"H#1": "-0.80 0.49 0.34", "N#2": "0.06 -0.04 -0.02"}, "changes_of_bonds_with_those_moves": {"H#1–N#2": 1.07}, "direction_of_H#1's_move": "70° from the c axis", "isotopes_in_r²SCAN": [{"change": "D in place of H at H#1", "wavenumber_cm⁻¹": 2395, "shift_cm⁻¹": -882.8, "ratio_of_H's_to_D's": 1.369}, {"change": "¹⁵N in place of ¹⁴N at N#2", "wavenumber_cm⁻¹": 3271, "shift_cm⁻¹": -7.2}], "anharmonic_in_r²SCAN": {"fundamental_cm⁻¹": 3107, "change_from_the_harmonic_%": -5.2, "first_overtone_cm⁻¹": 6037, "fundamental_with_D_cm⁻¹": 2305, "ratio_of_H's_to_D's": 1.348, "change_in_N#2–H#1_in_Å_and_energy_in_eV": ["-0.266 2.558", "-0.133 0.449", "0.000 0.000", "0.133 0.247", "0.266 0.750", "0.399 1.295", "0.532 1.777"]}, "by_method_cm⁻¹": {"r²SCAN": 3278, "HSE06": 3329}, "methods'_range_as_%_of_their_mean": 1.6}, {"r²SCAN_wavenumber_cm⁻¹": 1053, "degeneracy": 1, "lies": "42% above the host's phonon bands", "motion": "H#1 moves across its bond to N#2: a bend, or wag.", "shares_of_its_kinetic_energy": {"H#1": 0.92, "N#2": 0.07}, "moves_for_a_longest_of_1": {"H#1": "0.61 0.61 0.50", "N#2": "-0.04 -0.05 -0.04"}, "direction_of_H#1's_move": "60° from the c axis", "isotopes_in_r²SCAN": [{"change": "D in place of H at H#1", "wavenumber_cm⁻¹": 791, "shift_cm⁻¹": -261.7, "ratio_of_H's_to_D's": 1.331}, {"change": "¹⁵N in place of ¹⁴N at N#2", "wavenumber_cm⁻¹": 1051, "shift_cm⁻¹": -2.3}], "by_method_cm⁻¹": {"r²SCAN": 1053, "HSE06": 1085}, "methods'_range_as_%_of_their_mean": 3.0}, {"r²SCAN_wavenumber_cm⁻¹": 993, "degeneracy": 1, "lies": "34% above the host's phonon bands", "motion": "H#1 moves across its bond to N#2: a bend, or wag.", "shares_of_its_kinetic_energy": {"H#1": 0.88, "N#2": 0.1}, "moves_for_a_longest_of_1": {"H#1": "0.04 0.61 -0.79", "N#2": "0.00 -0.06 0.07"}, "direction_of_H#1's_move": "38° from the c axis", "isotopes_in_r²SCAN": [{"change": "D in place of H at H#1", "no_value": "It then mixes with other modes, or no longer counts as local."}, {"change": "¹⁵N in place of ¹⁴N at N#2", "wavenumber_cm⁻¹": 990, "shift_cm⁻¹": -3.4}], "by_method_cm⁻¹": {"r²SCAN": 993, "HSE06": 1009}, "methods'_range_as_%_of_their_mean": 1.5}, {"r²SCAN_wavenumber_cm⁻¹": 470, "degeneracy": 1, "lies": "in the gap between the host's phonon bands, from 342 to 538 cm⁻¹", "motion": "It's mostly a motion of other atoms, with under a tenth of its kinetic energy on H#1.", "shares_of_its_kinetic_energy": {"N#2": 0.69, "H#1": 0.05}, "moves_for_a_longest_of_1": {"H#1": "0.74 -0.53 -0.39", "N#2": "0.82 -0.46 -0.33", "N#3": "0.00 0.00 0.10", "N#4": "-0.04 -0.03 -0.02"}, "isotopes_in_r²SCAN": [{"change": "D in place of H at H#1", "wavenumber_cm⁻¹": 459, "shift_cm⁻¹": -11.1, "ratio_of_H's_to_D's": 1.024}, {"change": "¹⁵N in place of ¹⁴N at N#2", "wavenumber_cm⁻¹": 459, "shift_cm⁻¹": -11.0}]}], "light_atoms_in_r²SCAN": [{"atom": "H#1", "neighbours_Å": {"N#2": 1.03}, "nearest_N_O_or_F_that_it_faces": "N#3, at 2.51 Å from it and 3.28 Å from N#2, with an angle of 132° at the H", "principal_axes": [{"axis": "-0.80 0.49 0.34", "force_constant_eV/Å²": 37.2, "own_wavenumber_cm⁻¹": 3170, "quartiles_cm⁻¹": [3280, 3280, 3280]}, {"axis": "0.60 0.62 0.50", "force_constant_eV/Å²": 3.89, "own_wavenumber_cm⁻¹": 1024, "quartiles_cm⁻¹": [1050, 1050, 1050]}, {"axis": "-0.03 -0.61 0.79", "force_constant_eV/Å²": 3.37, "own_wavenumber_cm⁻¹": 953, "quartiles_cm⁻¹": [990, 990, 990]}], "harmonic_zero_point_energy_saved_by_D_meV": 91}], "bonds_by_method_Å": {"H#1–N#2": {"r²SCAN": 1.03, "HSE06": 1.028}, "H#1···N#3": {"r²SCAN": 2.506, "HSE06": 2.53}}, "host_crystal": {"primitive_cell_Å": ["3.1839 0.0000 0.0000", "-1.5920 2.7574 0.0000", "0.0000 0.0000 5.1846"], "supercell_matrices": {"72 sites": [[-2, 1, 1], [2, -1, 1], [3, 3, 1]]}}, "run_times": ["r²SCAN relaxation, force constants and local modes, in VASP, in the small cell (72 atoms): 4,761 s on 16 vCPUs (AMD EPYC).", "HSE06 relaxation and displacements, in VASP, in the small cell (72 atoms): 5,332 s on 32 vCPUs (AMD EPYC).", "PBEsol relaxation and displacements, in VASP, in the small cell (72 atoms): 1,413 s on 16 vCPUs (AMD EPYC).", "RPBE relaxation and displacements, in VASP, in the small cell (72 atoms): 1,927 s on 16 vCPUs (Intel Xeon).", "r²SCAN single point at another spin, in VASP, in the small cell (72 atoms): 180 s on 16 vCPUs (AMD EPYC)."]}